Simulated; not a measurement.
{"formula": "Fr2MgSe2", "space_group": "Ibam", "property": "band gap", "method": {"name": "HSE06, without phonons or spin–orbit coupling, but for the values that name the coupling", "program": "dft", "known_error": "In our tests on 150 semiconductors to which it gave 1 to 4 eV, HSE06 missed the measured gap by 0.3 eV on average, and was up to about 1 eV too narrow in ionic ones."}, "notes": ["The change that spin–orbit coupling makes to the gap is from HSE06 made self-consistent with it.", "Coordinates of k are in the reciprocal axes of the conventional cell.", "The remaining notes are on the crystal's structure and ground state.", "Nearly all the compounds of Fr from which the hull is built are copies of like elements' compounds, so a missing competing phase is likelier than usual."], "structure": {"cell": {"a": 7.675, "b": 14.605, "c": 6.799}, "sites": [["Fr", "8j", 0.1586, 0.3492, 0], ["Mg", "4a", 0, 0, 0.25], ["Se", "8j", 0.1792, 0.096, 0]], "relaxed_in": "r²SCAN+rVV10", "starting_structure": "a guess, made by putting other elements into another crystal's structure, with its cell estimated from like compounds, by learned potentials and a fit to DFT's volumes"}, "values": {"band_gap_eV": 2.8, "gap_type": "indirect", "valence_top_at": "zone-boundary point k = (0, 1, 0)", "conduction_bottom_at": "Γ", "least_direct_gap_eV": 3.12, "least_direct_gap_at": "Γ", "band_gap_with_spin_orbit_eV": 2.77, "least_direct_gap_with_spin_orbit_eV": 3.05}, "ground_state": {"method": "r²SCAN+rVV10", "program": "dft", "energy_above_hull_meV_per_atom": 0, "band_gap_eV": 2.39, "band_gap_with_spin_orbit_eV": 2.39, "magnetic_order": "none"}, "run_times": {"this_property": ["HSE06 single point with band energies (10 atoms, 32 k-points, bands at 3 k-points): 24 s on 32 vCPUs (Intel Xeon).", "HSE06 single point (10 atoms, 16 k-points): 11 s on 16 vCPUs (Intel Xeon).", "HSE06+SOC single point (10 atoms, 16 k-points): 4.3 min on 32 vCPUs (Intel Xeon).", "Together these used 2.6 vCPU-hours."]}}